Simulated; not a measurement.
{"formula": "Ba3InRhO6", "space_group": "R-3c", "property": "phonon spectrum", "method": {"name": "harmonic phonons by finite displacements in r²SCAN", "program": "The DFT code for the forces and phonopy 4.13 for the interpolation, with our own scripts for the force constants and sums", "known_error": "In our tests of r²SCAN on insulators without moments, the highest optical frequency at Γ, without any longitudinal shift, was typically 1.3% from the measured one (91 crystals) and the entropy at 298 K 1.2% (62), with nine in ten within about 6 and 4%, but one soft polar mode was 30% too low."}, "notes": ["The force constants are from frozen waves at 4 distinct wavevectors, on a superlattice that is at least 14 Å across.", "The LO–TO splitting is from Born charges and ε∞ found by perturbation theory with r²SCAN.", "The optical frequencies at Γ are without the shift of the longitudinal modes.", "The sums over the modes are given whether or not the crystal survives to each temperature, and leave out anharmonicity and thermal expansion.", "An instability between the calculated wavevectors could be missed, as could a weak one to a uniform strain.", "The Debye temperature is that of a Debye spectrum with the same mean frequency, and can lie far from the usual one, which rests on the sound waves.", "The dispersion's lines are in the reciprocal axes of the conventional cell, and run from Γ up to the wave that doubles the primitive cell. A point with * is interpolated, which is least sure for the lowest branches, and can make a real mode imaginary. At ζ = 0 the longitudinal modes have their shift for that direction.", "Wavevectors q are in the reciprocal axes of the conventional cell.", "The remaining notes are on the crystal's structure and ground state.", "The gap of an oxide of Zn, Cd, In or tetravalent Sn in r²SCAN is often half the real one."], "values": {"has_imaginary_modes": false, "highest_frequency_cm-1": 564, "optical_frequencies_at_gamma_cm-1": [85, 85, 87, 91, 91, 91, 91, 99, 99, 101, 125, 125, 125, 129, 129, 135, 146, 146, 152, 152, 160, 160, 165, 165, 190, 211, 211, 223, 250, 250, 251, 264, 274, 279, 279, 309, 309, 349, 349, 352, 352, 367, 367, 373, 373, 386, 386, 394, 428, 444, 445, 452, 452, 461, 487, 487, 491, 491, 503, 509, 509, 520, 546], "highest_longitudinal_frequency_at_gamma_cm-1": 564, "frequencies_at_zone_boundary_cm-1": {"q = (1/2, 0, 1/2)": [58, 58, 65, 65, 89, 89, 92, 92, 101, 101, 104, 104, 108, 108, 116, 116, 130, 130, 135, 135, 147, 147, 158, 158, 160, 160, 177, 177, 204, 204, 253, 253, 259, 259, 267, 267, 273, 273, 317, 317, 340, 340, 349, 349, 372, 372, 379, 379, 383, 383, 415, 415, 456, 456, 463, 463, 476, 476, 483, 483, 501, 501, 533, 533, 541, 541], "q = (0, 1/2, 1)": [67, 72, 77, 78, 81, 83, 84, 88, 91, 98, 99, 103, 104, 117, 121, 123, 123, 125, 135, 146, 150, 150, 157, 157, 162, 167, 186, 190, 192, 207, 219, 223, 244, 254, 270, 283, 285, 291, 297, 318, 324, 351, 354, 358, 360, 360, 370, 382, 390, 392, 425, 430, 450, 451, 453, 462, 479, 482, 485, 486, 507, 516, 517, 522, 542, 552], "q = (0, 0, 3/2)": [82, 82, 82, 82, 85, 85, 99, 99, 99, 99, 103, 103, 103, 103, 119, 119, 128, 128, 144, 144, 144, 144, 153, 153, 167, 167, 167, 167, 191, 191, 249, 249, 249, 249, 251, 251, 283, 283, 335, 335, 335, 335, 357, 357, 357, 357, 382, 382, 382, 382, 409, 409, 467, 467, 472, 472, 472, 472, 487, 487, 520, 520, 520, 520, 539, 539]}, "dispersion_cm-1": {"(ζ, 0, 0)": {"ζ = 0": [0, 0, 0, 85, 85, 87, 91, 91, 91, 91, 99, 99, 101, 125, 125, 125, 129, 129, 135, 146, 151, 152, 157, 160, 160, 165, 190, 211, 211, 216, 223, 250, 250, 251, 264, 274, 279, 279, 309, 311, 349, 352, 352, 357, 367, 367, 373, 380, 386, 394, 395, 428, 444, 445, 452, 460, 461, 487, 487, 491, 503, 509, 509, 520, 546, 564], "ζ = 3/4*": [63, 71, 72, 74, 80, 86, 90, 92, 96, 97, 102, 107, 109, 116, 117, 119, 126, 126, 131, 147, 148, 152, 154, 156, 162, 172, 186, 188, 192, 203, 223, 225, 235, 255, 271, 282, 285, 294, 297, 310, 334, 335, 359, 360, 366, 368, 377, 381, 385, 389, 419, 431, 449, 454, 456, 461, 479, 480, 485, 493, 506, 509, 520, 523, 541, 551], "ζ = 3/2": [67, 72, 77, 78, 81, 83, 84, 88, 91, 98, 99, 103, 104, 117, 121, 123, 123, 125, 135, 146, 150, 150, 157, 157, 162, 167, 186, 190, 192, 207, 219, 223, 244, 254, 270, 283, 285, 291, 297, 318, 324, 351, 354, 358, 360, 360, 370, 382, 390, 392, 425, 430, 450, 451, 453, 462, 479, 482, 485, 486, 507, 516, 517, 522, 542, 552]}, "(ζ, ζ, 0)": {"ζ = 0": [0, 0, 0, 85, 85, 87, 91, 91, 91, 91, 99, 99, 101, 125, 125, 125, 129, 129, 135, 146, 151, 152, 157, 160, 160, 165, 190, 211, 211, 216, 223, 250, 250, 251, 264, 274, 279, 279, 309, 311, 349, 352, 352, 357, 367, 367, 373, 380, 386, 394, 395, 428, 444, 445, 452, 460, 461, 487, 487, 491, 503, 509, 509, 520, 546, 564], "ζ = 1/3*": [48, 58, 79, 80, 83, 86, 86, 94, 96, 99, 99, 102, 109, 110, 111, 119, 126, 127, 132, 146, 150, 152, 155, 162, 163, 166, 187, 194, 202, 208, 223, 226, 245, 254, 271, 277, 283, 293, 300, 321, 325, 343, 353, 361, 363, 366, 369, 383, 388, 388, 417, 429, 449, 452, 455, 460, 481, 481, 484, 490, 495, 515, 516, 520, 547, 554], "ζ = 1/2": [67, 72, 77, 78, 81, 83, 84, 88, 91, 98, 99, 103, 104, 117, 121, 123, 123, 125, 135, 146, 150, 150, 157, 157, 162, 167, 186, 190, 192, 207, 219, 223, 244, 254, 270, 283, 285, 291, 297, 318, 324, 351, 354, 358, 360, 360, 370, 382, 390, 392, 425, 430, 450, 451, 453, 462, 479, 482, 485, 486, 507, 516, 517, 522, 542, 552]}, "(0, 0, ζ)": {"ζ = 0": [0, 0, 0, 85, 85, 87, 91, 91, 91, 93, 99, 99, 111, 125, 125, 125, 129, 129, 135, 146, 146, 152, 152, 160, 160, 165, 165, 190, 211, 211, 223, 250, 250, 263, 274, 279, 279, 295, 309, 309, 349, 349, 352, 352, 367, 367, 373, 373, 386, 386, 394, 444, 445, 452, 452, 461, 487, 487, 491, 491, 503, 509, 509, 520, 544, 546], "ζ = 3/4*": [51, 51, 78, 78, 81, 89, 89, 93, 93, 94, 99, 104, 110, 117, 122, 122, 128, 128, 144, 144, 147, 147, 156, 156, 160, 163, 175, 175, 191, 206, 234, 234, 248, 257, 267, 285, 285, 285, 306, 306, 327, 327, 363, 363, 372, 372, 378, 378, 387, 387, 421, 425, 449, 457, 457, 468, 472, 472, 476, 501, 501, 519, 527, 527, 532, 546], "ζ = 3/2": [82, 82, 82, 82, 85, 85, 99, 99, 99, 99, 103, 103, 103, 103, 119, 119, 128, 128, 144, 144, 144, 144, 153, 153, 167, 167, 167, 167, 191, 191, 249, 249, 249, 249, 251, 251, 283, 283, 335, 335, 335, 335, 357, 357, 357, 357, 382, 382, 382, 382, 409, 409, 467, 467, 472, 472, 472, 472, 487, 487, 520, 520, 520, 520, 539, 539]}}, "density_of_states": {"bin_width_cm-1": 40, "percent_of_modes": [0, 5, 18, 13, 7, 4, 8, 4, 7, 9, 3, 9, 7, 5, 0]}, "mean_frequency_cm-1": 270, "mean_frequency_by_element_cm-1": {"Ba": 110, "In": 165, "Rh": 246, "O": 371}, "debye_temperature_of_the_mean_frequency_K": 518, "widest_gap_cm-1": 0, "zero_point_energy_meV_per_atom": 50.2, "vibrational_free_energy_meV_per_atom": {"50 K": 50, "100 K": 47, "200 K": 34, "298 K": 12, "600 K": -94, "1000 K": -293}, "vibrational_entropy_J_per_K_mol_atoms": {"50 K": 2.2, "100 K": 7.5, "200 K": 17.5, "298 K": 25.3, "600 K": 41.2, "1000 K": 53.6}, "isochoric_heat_capacity_J_per_K_mol_atoms": {"50 K": 4.8, "100 K": 10.8, "200 K": 17.9, "298 K": 21.1, "600 K": 23.8, "1000 K": 24.5}, "isochoric_specific_heat_at_298_K_J_per_g_K": 0.32, "mean_on_site_force_constant_N_per_m": {"Ba": 110, "In": 227, "Rh": 479, "O": 142}, "rms_displacement_along_one_axis_at_298_K_Å": {"Ba": 0.079, "In": 0.069, "Rh": 0.06, "O": 0.085}, "rms_displacement_along_one_axis_at_0_K_Å": {"Ba": 0.035, "In": 0.033, "Rh": 0.03, "O": 0.058}, "rms_displacement_by_axis_at_298_K_Å": {"Ba": {"c": 0.083, "perpendicular to c": 0.078}, "In": {"c": 0.063, "perpendicular to c": 0.072}, "Rh": {"c": 0.056, "perpendicular to c": 0.062}, "O": {"c": 0.082, "perpendicular to c": 0.086}}}, "structure": {"cell": {"a": 10.16, "c": 11.635}, "sites": [["Ba", "18e", 0.3678, 0, 0.25], ["In", "6a", 0, 0, 0.25], ["Rh", "6b", 0, 0, 0], ["O", "36f", 0.018, 0.1647, 0.3843]], "relaxed_in": "r²SCAN", "starting_structure": "a guess, made by putting other elements into another crystal's structure, and relaxing or resizing it with learned potentials"}, "ground_state": {"method": "r²SCAN", "program": "dft", "energy_above_hull_meV_per_atom": 0, "magnetic_order": "none"}, "notes_on_the_results": {"notes": ["The zone's boundary is listed only where a wave doubles the cell. The softest mode there has 65% of its kinetic energy on Ba, 16% on In and 10% on O, and moves the atoms mostly perpendicular to c.", "The spectrum has no gap wider than 6 cm⁻¹."]}, "run_times": {"this_property": ["r²SCAN single point (22 atoms, 128 k-points): 34 s on 4 vCPUs (AMD EPYC).", "r²SCAN single point, 56 runs: from 19 s (22 atoms, 128 k-points) to 64 s (44 atoms, 64 k-points) on 16 vCPUs (AMD EPYC), summing to 43 min.", "r²SCAN DFPT permittivity and Born charges with their ground state (22 atoms, 54 k-points, further k-points of its own for the field's response): 22 s on 16 vCPUs (AMD EPYC).", "phonopy, phonon spectrum and thermal properties from given force constants (22 atoms): 3 s on 4 vCPUs (AMD EPYC).", "phonopy, phonon density of states from given force constants (22 atoms): 2 s on 4 vCPUs (AMD EPYC).", "phonopy, phonon dispersion from given force constants (22 atoms): 2 s on 4 vCPUs (AMD EPYC).", "Together these used 12 vCPU-hours."]}}